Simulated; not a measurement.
{"series": "Selective deposition: TiCl₄ [titanium tetrachloride] on a layer of Hacac [acetylacetone (enol)] on each surface", "what_changes": "the surface", "about": "These values are gathered from the members' own records, and the series may have further members that aren't given here. A pair of members is compared in the methods that have both. The methods disagree on it if two put it in opposite orders, each by more than any stated margin, and it's otherwise too close to tell if one is within that margin. Signs are counted likewise. A percentage is null where the mean size is within the margin. Agreement between methods doesn't show that they're right.", "quantities": [{"quantity": "the whole precursor's adsorption energy on the layer with one molecule missing, in eV", "methods_and_checks": ["Plane-wave PAW DFT on slabs in the DFT code. Learned potentials proposed the structures, r²SCAN+rVV10 converged them, and any other method is a single point on those. Energies have no zero-point terms. Each member has the fastest of its searched reactions, by transition-state theory at 250 °C and 10 Pa, so the sort can change along the series. A product can fall back until its by-product leaves, or until a further step uses it up, which is assumed to take a second. An H atom that splits off an arriving molecule on a metal is assumed not to return. The layer is one packing in a small periodic cell, on an ideal slab, and a missing molecule repeats in every cell. A real layer has a range of gaps, and boundaries and dirt, and can spread aside to make room. A co-reactant can also change it, as by hydrolysing a silane's remaining ligands. So these numbers don't say whether a real film grows. No barrier in a layer has been checked against a measurement. Forty cases on layers were searched again, from another seed and with twice the effort. In r²SCAN+rVV10, 76 bound states moved by 0.06 eV on average (5% of the binding), and three were lower by 0.2 to 0.9 eV. 126 reactions' tops moved by 0.15 eV (13% of their mean distance from the gas's level): 12 were lower by 0.2 to 1.3 eV, and 14 higher by 0.2 to 1.0. So the fastest rate at 250 °C moved over a hundredfold on 17 of 75 faces. Both searches share their potentials and their rules for sites, and can miss the same path. These are calculated steps on ideal slabs, and no forecast of whether or where a film grows, even where the methods agree. A rule that we built on such steps called 22 of 50 published cases of selective deposition rightly (44%), where always saying “no selectivity” gets 25."], "members": [{"member": "amorphous Si₃N₄ with 4.3 NH₂ and 4.3 NH per nm²", "r²SCAN+rVV10": -1.12, "rev-vdW-DF2": -0.94, "optB88-vdW": -1.14, "HSE06-D3(BJ)": -1.09, "ωB97M-V": -1.06}, {"member": "amorphous TiO₂ with 4.1 OH per nm²", "note": "The full layer's own pose binds less well without the missing molecule.", "r²SCAN+rVV10": -0.95, "rev-vdW-DF2": -0.67, "optB88-vdW": -0.97, "HSE06-D3(BJ)": -1.22, "ωB97M-V": -1.0}, {"member": "bare Ru(0001)", "r²SCAN+rVV10": -1.43, "rev-vdW-DF2": -1.14, "optB88-vdW": -1.31}, {"member": "bare TiN(100)", "note": "It binds more strongly beyond a barrier to its entry. It's held by a transfer of charge, with no bond, and so this depends on its coverage.", "r²SCAN+rVV10": -0.99, "rev-vdW-DF2": -0.77, "optB88-vdW": -0.96}], "agreement": {"margin": 0.1, "all methods": {"on_each_member's_sign": {"agree": 4, "disagree": 0}, "on_each_pair's_order": {"agree": 4, "disagree": 1, "too_close_to_tell": 1}}, "rev-vdW-DF2 against r²SCAN+rVV10": {"on_each_member's_sign": {"agree": 4, "disagree": 0}, "on_each_pair's_order": {"agree": 5, "disagree": 0, "too_close_to_tell": 1}, "mean_difference": 0.243, "mean_absolute_difference_as_percent_of_the_mean_size": 21.6, "mean_absolute_difference_in_changes_between_members_as_percent_of_their_mean_size": 24.8}, "optB88-vdW against r²SCAN+rVV10": {"on_each_member's_sign": {"agree": 4, "disagree": 0}, "on_each_pair's_order": {"agree": 5, "disagree": 0, "too_close_to_tell": 1}, "mean_difference": 0.0275, "mean_absolute_difference_as_percent_of_the_mean_size": 4.2, "mean_absolute_difference_in_changes_between_members_as_percent_of_their_mean_size": 29.9}, "HSE06-D3(BJ) against r²SCAN+rVV10": {"on_each_member's_sign": {"agree": 2, "disagree": 0}, "on_each_pair's_order": {"agree": 0, "disagree": 1}, "mean_difference": -0.12, "mean_absolute_difference_as_percent_of_the_mean_size": 14.5, "mean_absolute_difference_in_changes_between_members_as_percent_of_their_mean_size": 176.5}, "ωB97M-V against r²SCAN+rVV10": {"on_each_member's_sign": {"agree": 2, "disagree": 0}, "on_each_pair's_order": {"agree": 0, "disagree": 0, "too_close_to_tell": 1}, "mean_difference": 0.005, "mean_absolute_difference_as_percent_of_the_mean_size": 5.3, "mean_absolute_difference_in_changes_between_members_as_percent_of_their_mean_size": 64.7}}}, {"quantity": "the energy of the fastest reaction's top on the layer with one molecule missing, from the reactants, in eV"}, {"quantity": "the whole precursor's adsorption energy on the full layer, in eV", "methods_and_checks": ["Plane-wave PAW DFT on slabs in the DFT code. Learned potentials proposed the structures, r²SCAN+rVV10 converged them, and any other method is a single point on those. Energies have no zero-point terms. Each member has the fastest of its searched reactions, by transition-state theory at 250 °C and 10 Pa, so the sort can change along the series. A product can fall back until its by-product leaves, or until a further step uses it up, which is assumed to take a second. An H atom that splits off an arriving molecule on a metal is assumed not to return. The layer is one packing in a small periodic cell, on an ideal slab, and a missing molecule repeats in every cell. A real layer has a range of gaps, and boundaries and dirt, and can spread aside to make room. A co-reactant can also change it, as by hydrolysing a silane's remaining ligands. So these numbers don't say whether a real film grows. No barrier in a layer has been checked against a measurement. Forty cases on layers were searched again, from another seed and with twice the effort. In r²SCAN+rVV10, 76 bound states moved by 0.06 eV on average (5% of the binding), and three were lower by 0.2 to 0.9 eV. 126 reactions' tops moved by 0.15 eV (13% of their mean distance from the gas's level): 12 were lower by 0.2 to 1.3 eV, and 14 higher by 0.2 to 1.0. So the fastest rate at 250 °C moved over a hundredfold on 17 of 75 faces. Both searches share their potentials and their rules for sites, and can miss the same path. These are calculated steps on ideal slabs, and no forecast of whether or where a film grows, even where the methods agree. A rule that we built on such steps called 22 of 50 published cases of selective deposition rightly (44%), where always saying “no selectivity” gets 25."], "members": [{"member": "amorphous TiO₂ with 4.1 OH per nm²", "r²SCAN+rVV10": -1.18, "rev-vdW-DF2": -0.91, "optB88-vdW": -1.2, "HSE06-D3(BJ)": -1.44, "ωB97M-V": -1.25}, {"member": "bare Ru(0001)", "r²SCAN+rVV10": -0.81, "rev-vdW-DF2": -0.66, "optB88-vdW": -0.85}, {"member": "bare TiN(100)", "note": "It's held by a transfer of charge, with no bond, and so this depends on its coverage.", "r²SCAN+rVV10": -1.01, "rev-vdW-DF2": -0.78, "optB88-vdW": -0.98}], "agreement": {"margin": 0.1, "all methods": {"on_each_member's_sign": {"agree": 3, "disagree": 0}, "on_each_pair's_order": {"agree": 3, "disagree": 0}}, "rev-vdW-DF2 against r²SCAN+rVV10": {"on_each_member's_sign": {"agree": 3, "disagree": 0}, "on_each_pair's_order": {"agree": 3, "disagree": 0}, "mean_difference": 0.217, "mean_absolute_difference_as_percent_of_the_mean_size": 21.7, "mean_absolute_difference_in_changes_between_members_as_percent_of_their_mean_size": 32.4}, "optB88-vdW against r²SCAN+rVV10": {"on_each_member's_sign": {"agree": 3, "disagree": 0}, "on_each_pair's_order": {"agree": 3, "disagree": 0}, "mean_difference": -0.01, "mean_absolute_difference_as_percent_of_the_mean_size": 3.0, "mean_absolute_difference_in_changes_between_members_as_percent_of_their_mean_size": 18.9}}}, {"quantity": "the energy of the fastest reaction's top on the full layer, from the reactants, in eV"}]}